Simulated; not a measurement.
{"material": "R-3m Ti₅Al₂C₃(0001) on P6₃mc CdS(10-10)", "family": "metals on semiconductors and insulators", "design": {"substrate": "CdS", "film": "Ti5Al2C3", "fit": 1}, "method": "One abrupt interface between two stoichiometric slabs in vacuum, at 0 K, with the film strained to the substrate. Indices are on the axes of each space group's standard setting. Each crystal was relaxed beforehand in r²SCAN+rVV10 in VASP. The learned potential PET-MAD ranked its faces and endings, and with D3 chose the arrangement, and but for magnetic metals and some other magnets set the film's thinning and inner displacements and each slab's far face, which DFT holds as they are. r²SCAN+rVV10 in our DFT code (PAW, 480 eV, dipole correction) relaxed up to 6 Å on each side of the interface, and the same atoms of each slab alone, for up to three pairs of endings. The values are those of the pair with the highest work of separation less the cost of its two cuts, which is the potential's less what the bare slabs gain in DFT. Band edges are those of the unstrained bulk crystals in HSE06, plus any spin–orbit shift from r²SCAN in VASP, lined up by the atoms' potentials in each slab's middle, and followed to the interface along any field there.", "check_against_measurements": {"summary": "The barriers were compared with published measurements on 249 pairs, whatever face was measured and with a pair's two barriers related by its measured gap, and were 0.45 eV off for electrons and 0.53 for holes (root mean square), with the largest misses on wide gaps. Their differences between two substrates under one metal beat predicting none, though for electrons only narrowly without the gaps of over 5 eV, but those between two metals on one substrate didn't: they were 0.44 eV off against 0.38, though 70% of those measured at 0.2 eV or more had the right sign. The works were compared with those of 62 pairs, mostly from liquid drops on ceramics or glass and then raised by 28% (the median by which the solid metals' calculated surface energies exceed their liquids' measured surface tensions), and were 0.76 J/m² too high on average, most of all on nitrides, SiC and diamond, and their differences were worse than predicting none (1.04 against 0.54 J/m²). The dipole is unchecked. Where two metals' barriers were calculated to differ by 0.65 eV or more, the measured difference was typically a third of that, so a ranking of metals is the calculation's, and may not hold in real contacts. The 25 electron barriers that were calculated at 0.6 eV or less, with 1.5 eV or more for holes, were 0.5 eV too low on average. About a fifth of the library was added after this comparison: most of its magnets, ordered alloys and semimetals, every crystal of over 24 atoms, and those with Pr, Nd or a noble gas. Eleven electron barriers with those metals, seven of them Cr's, were then 0.77 eV off, or 0.43 without Cr on BN, which was 2.2 eV too low. Three more were stopped unfinished.", "properties": {"electron barrier": {"bar": "missed, with an error in a change of substrate of 0.63 eV, against a bar of 0.40 and 1.31 for predicting no change", "least_change_taken_as_resolved": "0.65 eV"}, "hole barrier": {"bar": "missed, with an error in a change of substrate of 0.80 eV, against a bar of 0.40 and 1.71 for predicting no change", "least_change_taken_as_resolved": "0.8 eV"}}, "failed": {"a barrier's change between two metals on one substrate": "an error of 0.44 eV, against a bar of 0.40 and 0.38 for predicting no change", "work of separation": "an error in a change of 1.04 J/m², against a bar of 0.45 and 0.54 for predicting no change"}}, "known_limit": "Against measurements of liquid metals on crystals with a gap, this method's works of separation did worse than predicting no change. They are those of ideal, clean faces, and can be many times the measured ones, above all on diamond, SiC and nitrides.", "warnings": ["Nothing tests how far the two crystals would react in time, or whether this interface could be grown. Other faces, endings or oxygen contents can give very different values."], "caution": "Some of these results are doubtful; see the notes after them.", "substrate": {"formula": "CdS", "space_group": "P6_3mc", "lattice_lengths_A": [4.149, 4.149, 6.761], "face": "(10-10)", "cells_in_the_ending": 1, "outer_planes_before_relaxing": "CdS, CdS at 1.2 Å", "on_the_relaxed_bare_face": "each element's outermost atom lies at a depth of 0.0 Å for S and 0.7 Å for Cd", "hse06_gap_eV": 2.19, "r2scan_rvv10_gap_without_spin_orbit_coupling_eV": 1.59, "spin_orbit_coupling_included": true, "bare_ionisation_energy_eV": 6.73, "bare_electron_affinity_eV": 4.54}, "film": {"formula": "Ti5Al2C3", "space_group": "R-3m", "lattice_lengths_A": [3.061, 3.061, 48.44], "face": "(0001)", "cells_in_the_ending": 1, "outer_planes_before_relaxing": "Ti, C at 1.1 Å, Ti at 2.4 Å", "on_the_relaxed_bare_face": "each element's outermost atom lies at a depth of 0.0 Å for Ti, 1.0 Å for C and 7.0 Å for Al", "note": "The lattice lengths are the unstrained crystal's, and the bare levels the strained film's.", "bare_work_function_eV": 4.84}, "fit": "7 cells of Ti₅Al₂C₃(0001) on 2 of CdS(10-10), with [41-50] along [1-21-3], in 56.1 Å² and 118 atoms; the film is strained by +2.5% and −3.6% in the plane and +0.5% along its normal", "values": {"electron_barrier_eV": 0.58, "hole_barrier_eV": 1.61, "work_of_separation_J_per_m2": 2.62, "shortest_distance_across_A": 2.43, "interface_dipole_eV": -0.29}, "standard_errors": {}, "definitions": {"electron_barrier_eV": "The substrate's conduction edge less the Fermi level.", "hole_barrier_eV": "The Fermi level less the substrate's valence edge.", "work_of_separation_J_per_m2": "The energy to part the interface into two relaxed slabs, with the film still strained.", "shortest_distance_across_A": "The shortest distance between an atom of the substrate and one of the film.", "interface_dipole_eV": "How far joining raises the film's levels against the substrate's, from where a common vacuum level puts them."}, "search": ["the learned potential PET-MAD, with D3's dispersion, relaxed 48 placings of 3 pairs of endings, and has a work of separation of 2.80 J/m² for this one", "CdS ends, before relaxing and in one cell of its face, in CdS, CdS at 1.2 Å", "Ti₅Al₂C₃ ends, before relaxing and in one cell of its face, in Ti, C at 1.1 Å, Ti at 2.4 Å"], "other_endings": [], "bonding": "shortest distance across 2.43 Å (Ti–S, the film's atom first); contacts within 1.17 times their covalent radii and 0.7 Å of both atoms' shortest: Ti–S 10.7 per nm² at 2.43–2.59 Å, Ti–Cd 16.0 per nm² at 2.85–3.08 Å", "structure": {"cell_A": [[4.149, 6.761, 0.0], [-4.149, 6.761, 0.0], [0.0, 0.0, 50.4]], "symbols": "Cd S Cd S Cd S Cd S Cd S Cd S Cd S Cd S Cd S Cd S Cd S Cd S Cd S Cd S Cd S Cd S Cd S Cd S Cd S Cd S Cd S Cd S Cd S Cd S Al Ti C Ti Al Ti C Ti C Ti Al Ti C Ti Al Ti C Ti C Ti Al Ti C Ti Al Ti C Ti C Ti Al Ti C Ti Al Ti C Ti C Ti Al Ti C Ti Al Ti C Ti C Ti Al Ti C Ti Al Ti C Ti C Ti Al Ti C Ti Al Ti C Ti C Ti", "substrate_atoms": 48, "positions_from_the_learned_potential_A": [[-2.07, 6.3, 8.22], [2.07, 4.02, 7.47], [0.0, 3.36, 8.71], [0.0, 0.77, 8.86], [0.0, 6.71, 11.28], [0.0, 10.94, 11.17], [2.07, 3.38, 12.4], [-2.07, 7.6, 12.4], [-2.07, 6.76, 14.8], [2.07, 4.22, 14.8], [0.0, 3.38, 15.99], [0.0, 0.84, 15.99], [-0.0, 6.76, 18.39], [-0.0, 10.98, 18.39], [2.07, 3.38, 19.59], [-2.07, 7.6, 19.59], [-2.07, 6.76, 21.98], [2.07, 4.22, 21.98], [-0.0, 3.08, 22.95], [-0.0, 0.65, 23.39], [-0.22, 6.8, 25.41], [0.14, 10.82, 25.49], [2.01, 4.09, 26.75], [-1.72, 8.11, 27.24], [2.08, 6.3, 8.22], [-2.07, 4.02, 7.47], [0.0, 10.13, 8.71], [0.0, 7.54, 8.86], [0.0, 13.47, 11.28], [0.0, 4.18, 11.17], [-2.07, 3.38, 12.4], [2.07, 7.6, 12.4], [2.07, 6.76, 14.8], [-2.07, 4.22, 14.8], [0.0, 10.14, 15.99], [0.0, 7.6, 15.99], [-0.0, 0.0, 18.39], [-0.0, 4.22, 18.39], [-2.07, 3.38, 19.59], [2.07, 7.6, 19.59], [2.07, 6.76, 21.98], [-2.07, 4.22, 21.98], [-0.0, 10.21, 23.08], [-0.01, 7.67, 23.14], [0.2, 13.01, 26.71], [0.04, 4.31, 25.23], [-1.78, 3.61, 26.79], [1.5, 7.27, 27.28], [0.17, 8.43, 42.93], [1.38, 7.16, 40.69], [1.97, 8.78, 39.53], [0.2, 8.46, 38.38], [1.4, 7.18, 36.12], [0.2, 8.47, 33.83], [1.96, 8.78, 32.76], [1.37, 7.16, 31.46], [0.18, 8.45, 30.15], [1.96, 8.76, 29.12], [-1.61, 3.6, 42.93], [-0.4, 2.33, 40.69], [0.2, 3.95, 39.53], [-1.58, 3.63, 38.38], [-0.38, 2.35, 36.12], [-1.58, 3.64, 33.83], [0.19, 3.95, 32.76], [-0.4, 2.34, 31.46], [-1.59, 3.63, 30.23], [0.13, 3.94, 29.11], [-0.42, 11.33, 42.93], [0.78, 10.06, 40.69], [-2.77, 4.92, 39.53], [-0.39, 11.36, 38.38], [0.8, 10.08, 36.12], [-0.39, 11.36, 33.83], [-2.78, 4.92, 32.76], [0.77, 10.06, 31.47], [-0.42, 11.34, 30.16], [-2.81, 4.87, 29.15], [-2.2, 6.5, 42.93], [-1.0, 5.23, 40.69], [-0.4, 6.85, 39.53], [-2.17, 6.53, 38.38], [-0.97, 5.25, 36.12], [-2.17, 6.53, 33.83], [-0.4, 6.85, 32.75], [-0.99, 5.25, 31.45], [-2.17, 6.51, 30.14], [-0.37, 6.9, 29.0], [3.13, 7.47, 42.93], [0.19, 12.96, 40.69], [-3.36, 7.81, 39.53], [3.16, 7.49, 38.38], [0.21, 12.98, 36.12], [3.16, 7.5, 33.83], [-3.37, 7.81, 32.76], [0.18, 12.96, 31.46], [3.16, 7.49, 30.15], [-3.32, 7.77, 29.08], [1.36, 2.64, 42.93], [-1.59, 8.13, 40.69], [-0.99, 9.74, 39.53], [1.38, 2.67, 38.38], [-1.57, 8.15, 36.12], [1.38, 2.67, 33.83], [-1.0, 9.74, 32.76], [-1.59, 8.13, 31.46], [1.36, 2.66, 30.15], [-1.07, 9.71, 29.09], [0.76, 5.53, 42.93], [1.97, 4.27, 40.69], [2.57, 5.88, 39.53], [0.79, 5.56, 38.38], [1.99, 4.29, 36.12], [0.79, 5.57, 33.83], [2.56, 5.88, 32.75], [1.97, 4.28, 31.45], [0.77, 5.55, 30.13], [2.54, 5.89, 29.05]], "relaxed_positions_A": [[-2.07, 6.3, 8.22], [2.07, 4.02, 7.47], [0.0, 3.36, 8.71], [0.0, 0.77, 8.86], [0.0, 6.71, 11.28], [0.0, 10.94, 11.17], [2.07, 3.38, 12.4], [-2.07, 7.6, 12.4], [-2.07, 6.76, 14.8], [2.07, 4.22, 14.8], [0.0, 3.38, 15.99], [0.0, 0.84, 15.99], [0.0, 6.76, 18.39], [0.0, 10.98, 18.39], [2.07, 3.38, 19.59], [-2.07, 7.6, 19.59], [-2.07, 6.76, 21.98], [2.07, 4.22, 21.98], [-0.0, 3.09, 22.95], [0.0, 0.64, 23.39], [-0.22, 6.85, 25.43], [0.18, 10.79, 25.49], [2.02, 4.09, 26.74], [-1.74, 8.1, 27.29], [2.08, 6.3, 8.22], [-2.07, 4.02, 7.47], [0.0, 10.13, 8.71], [0.0, 7.54, 8.86], [0.0, 13.47, 11.28], [0.0, 4.18, 11.17], [-2.07, 3.38, 12.4], [2.07, 7.6, 12.4], [2.07, 6.76, 14.8], [-2.07, 4.22, 14.8], [0.0, 10.14, 15.99], [0.0, 7.6, 15.99], [0.0, 0.0, 18.39], [0.0, 4.22, 18.39], [-2.07, 3.38, 19.59], [2.07, 7.6, 19.59], [2.07, 6.76, 21.98], [-2.07, 4.22, 21.98], [-0.0, 10.22, 23.09], [-0.01, 7.68, 23.12], [0.19, 13.0, 26.69], [0.06, 4.35, 25.19], [-1.72, 3.63, 26.8], [1.5, 7.25, 27.33], [0.17, 8.43, 42.97], [1.37, 7.16, 40.73], [1.97, 8.78, 39.57], [0.2, 8.46, 38.42], [1.4, 7.18, 36.16], [0.2, 8.47, 33.87], [1.96, 8.77, 32.79], [1.37, 7.16, 31.49], [0.19, 8.44, 30.18], [1.97, 8.78, 29.16], [-1.61, 3.6, 42.97], [-0.4, 2.33, 40.73], [0.19, 3.95, 39.57], [-1.58, 3.63, 38.42], [-0.38, 2.35, 36.16], [-1.58, 3.64, 33.87], [0.18, 3.95, 32.79], [-0.41, 2.33, 31.51], [-1.58, 3.63, 30.27], [0.13, 3.93, 29.16], [-0.42, 11.33, 42.97], [0.78, 10.06, 40.73], [-2.77, 4.92, 39.57], [-0.4, 11.36, 38.42], [0.8, 10.08, 36.16], [-0.4, 11.36, 33.87], [-2.78, 4.91, 32.8], [0.77, 10.06, 31.51], [-0.4, 11.35, 30.19], [-2.78, 4.87, 29.19], [-2.2, 6.5, 42.97], [-1.0, 5.23, 40.73], [-0.4, 6.85, 39.57], [-2.17, 6.53, 38.42], [-0.98, 5.25, 36.16], [-2.17, 6.54, 33.87], [-0.41, 6.84, 32.79], [-0.99, 5.24, 31.5], [-2.18, 6.52, 30.19], [-0.38, 6.86, 29.07], [3.13, 7.47, 42.97], [0.19, 12.96, 40.73], [-3.36, 7.81, 39.57], [3.16, 7.5, 38.42], [0.21, 12.98, 36.16], [3.16, 7.5, 33.87], [-3.37, 7.81, 32.79], [0.18, 12.96, 31.5], [3.14, 7.49, 30.19], [-3.34, 7.76, 29.12], [1.35, 2.64, 42.97], [-1.59, 8.13, 40.73], [-0.99, 9.75, 39.57], [1.38, 2.67, 38.42], [-1.57, 8.15, 36.16], [1.38, 2.67, 33.87], [-1.01, 9.74, 32.79], [-1.59, 8.13, 31.5], [1.37, 2.66, 30.19], [-1.06, 9.73, 29.13], [0.76, 5.54, 42.97], [1.97, 4.27, 40.73], [2.57, 5.88, 39.57], [0.79, 5.56, 38.42], [1.99, 4.29, 36.16], [0.79, 5.57, 33.87], [2.55, 5.88, 32.79], [1.97, 4.27, 31.49], [0.78, 5.55, 30.18], [2.53, 5.87, 29.11]], "largest_force_eV_per_A": 0.028}, "notes_on_the_results": {"warnings": ["The joined cell has rearranged, moving an atom of Cd in CdS by 1.2 Å, and another search could end elsewhere."]}, "run_times": ["structure search with the learned potential PET-MAD and D3 (118 atoms): 203 s on 16 vCPUs (AMD EPYC).", "r²SCAN+rVV10 potentials and edges of a bulk crystal in our DFT code (4 atoms): 5 s on 16 vCPUs (Intel Xeon).", "HSE06 band edges of a bulk crystal in our DFT code (4 atoms): 23 s on 16 vCPUs (Intel Xeon).", "r²SCAN+rVV10 relaxation of a slab in our DFT code, 3 runs (48 to 118 atoms): 32 to 392 s each on 16 vCPUs (AMD EPYC, Intel Xeon).", "r²SCAN+rVV10 single point of a slab in our DFT code (118 atoms): 218 s on 60 vCPUs (AMD EPYC).", "r²SCAN+rVV10 single point of a slab in our DFT code, 2 runs (48 to 70 atoms): 165 to 200 s each on 16 vCPUs (Intel Xeon)."]}